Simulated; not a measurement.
{"formula": "SrIn2Cl8", "space_group": "P2/c", "property": "orbital make-up of the electronic states", "method": {"name": "r²SCAN+rVV10, with Löwdin's projections of the states", "program": "our DFT code", "known_error": "In our tests on 61 crystals, our DFT code and VASP agreed within 0.05 eV on a centre and 1 point on a share nine times in ten, but another choice of orbitals often changes a share by 10 to 60% of itself, and typically moves a centre by 0.1 eV, or by 0.3 for an early metal's d and 0.7 for a metal's p."}, "notes": ["Our DFT code projects the states on free atoms' orbitals, made orthogonal by Löwdin's method, and our own script averages over energy, so counts and shares are approximate.", "A shell's centre is the mean energy of the middle 80% of its filled states, over all its element's atoms, and its marks are the means around their 10% and 90% points. Its count includes its share of the bonds, so a formally empty shell has one too.", "Energies are from the valence-band top, and states are counted down to −17 eV. A shell may have gaps between its marks, so its centre is a mean and needn't be a level. Weight in a distant band can pull a mark far out, and the centre too.", "The shares of the highest filled and the lowest empty state are means over any states that are degenerate with them. Those within 0.3 eV can differ, since a flatter band nearby can outweigh that state.", "The rest of the states lies in shells that aren't named, such as most elements' outer s, or in no orbital, as between the atoms. Most metals' empty p shells aren't projected on, so their neighbours' counts and shares take in part of that weight.", "The empty d shell of Sr is projected on for the shares, and not for the counts.", "The d shell of Sr is wide enough to take in part of the neighbours' states, so its weight in the filled states can be too high.", "These states are calculated without spin–orbit coupling, which would split In 5p.", "The remaining notes are on the crystal's structure and ground state.", "The gap of a halide in r²SCAN+rVV10 is typically 25 to 35% too narrow, by our tests."], "caution": "The crystal's structure or ground state is in some doubt; see the notes after the results.", "structure": {"cell": {"a": 6.655, "b": 7.184, "c": 13.505, "beta": 93.99}, "sites": [["Sr", "2e", 0, 0.1957, 0.25], ["In", "4g", 0.1687, 0.2453, 0.9127], ["Cl", "4g", 0.1604, 0.133, 0.6371], ["Cl", "4g", 0.1999, 0.3615, 0.078], ["Cl", "4g", 0.2821, 0.5031, 0.3177], ["Cl", "4g", 0.3442, 0.0364, 0.3816]], "relaxed_in": "r²SCAN+rVV10", "starting_structure": "a guess, made by putting other elements into another crystal's structure, and relaxing or resizing it with learned potentials"}, "values": {"filled_shells": {"In 5s": {"electrons_per_atom": 0.8, "centre_eV": -5.96, "lower_mark_eV": -13.9, "upper_mark_eV": -4.1}, "In 5p": {"electrons_per_atom": 1.3, "centre_eV": null, "lower_mark_eV": null, "upper_mark_eV": -1.5}, "Cl 3p": {"electrons_per_atom": 5.5, "centre_eV": -1.18, "lower_mark_eV": -2.9, "upper_mark_eV": -0.2}}, "shares_within_0.3_eV_of_the_valence_band_top_percent": {"Cl 3p": 98, "the rest": 1}, "shares_within_0.3_eV_of_the_conduction_band_bottom_percent": {"In 5s": 49, "Cl 3p": 27, "Sr 4d": 4, "In 5p": 1, "the rest": 20}, "shares_of_the_highest_filled_state_percent": {"Cl 3p": 99, "the rest": 1}, "shares_of_the_lowest_empty_state_percent": {"In 5s": 47, "Cl 3p": 23, "Sr 4d": 3, "the rest": 25}}, "ground_state": {"method": "r²SCAN+rVV10", "program": "our DFT code", "energy_above_hull_meV_per_atom": 76, "magnetic_order": "none"}, "notes_on_the_results": {"notes": ["Part of In 5p lies far down, among the s bands, which pull its lower mark down to −14.3 eV, and can pull its centre too, which comes out at −6.21 eV, so neither is given as a value.", "The remaining notes are on the crystal's structure and ground state.", "The crystal's relaxation moved far from the starting structure."]}, "run_times": {"this_property": ["Our DFT code, r²SCAN+rVV10 single point with density of states, 2 runs (22 atoms, 48 k-points, 360-point k-mesh for the density of states): 1.7 min each on 16 vCPUs (Intel Xeon).", "Of these, the runs added for the analysis of the shells (methods run: r²SCAN+rVV10) used 27 vCPU-minutes.", "Of these, the runs added for the analysis of the band edges (methods run: r²SCAN+rVV10) used 27 vCPU-minutes.", "A calculation may also rest on runs that weren't added for it."]}}